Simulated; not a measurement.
{"series": "Diffusion of the Si interstitial along grain boundaries of CoSi (B20)", "what_changes": "the boundary", "about": "These values are gathered from the members' own records, and the series may have further members that aren't given here. A pair of members is compared in the methods that have both. The methods disagree on it if two put it in opposite orders, each by more than any stated margin, and it's otherwise too close to tell if one is within that margin. Signs are counted likewise. A percentage is null where the mean size is within the margin. Agreement between methods doesn't show that they're right.", "quantities": [{"quantity": "migration barrier in the easiest direction, in eV", "methods_and_checks": ["Each migration barrier counts from the lowest state in its own cell, so a boundary that binds the mover can have a higher one than the crystal and still carry more. A migration barrier leaves out the cost of forming the defect. Antisites weren't sought beside a guest, while one of the host's own defects stands for any small group that was found with that atom less or more. Too few measurements could be compared to pass or fail our migration barriers in conducting compounds. The mean error of r²SCAN was 1.56 eV for 3 loosely measured activation energies of guests in films of TiN (205% of their size, with all of ours too high). Such measurements disagree widely, and a film may have open gaps between its grains."], "members": [{"member": "(110) twin boundary"}, {"member": "Σ5 (210) twin boundary"}, {"member": "Σ3 (112) twin boundary"}, {"member": "Σ3 (111) twin boundary"}]}, {"quantity": "segregation energy of the lowest state, in eV (negative where it's bound)", "methods_and_checks": ["Each migration barrier counts from the lowest state in its own cell, so a boundary that binds the mover can have a higher one than the crystal and still carry more. A migration barrier leaves out the cost of forming the defect. Antisites weren't sought beside a guest, while one of the host's own defects stands for any small group that was found with that atom less or more. Too few measurements could be compared to pass or fail our migration barriers in conducting compounds. The mean error of r²SCAN was 1.56 eV for 3 loosely measured activation energies of guests in films of TiN (205% of their size, with all of ours too high). Such measurements disagree widely, and a film may have open gaps between its grains. The perfect crystal's energy, from which a segregation energy counts, is corrected to a cell of 432 sites, by r²SCAN's change there, in every method. "], "members": [{"member": "(110) twin boundary"}, {"member": "Σ5 (210) twin boundary"}, {"member": "Σ3 (112) twin boundary"}, {"member": "Σ3 (111) twin boundary"}]}, {"quantity": "migration barrier in the easiest direction less the perfect crystal's, in eV", "methods_and_checks": ["Each migration barrier counts from the lowest state in its own cell, so a boundary that binds the mover can have a higher one than the crystal and still carry more. A migration barrier leaves out the cost of forming the defect. Antisites weren't sought beside a guest, while one of the host's own defects stands for any small group that was found with that atom less or more. Too few measurements could be compared to pass or fail our migration barriers in conducting compounds. The mean error of r²SCAN was 1.56 eV for 3 loosely measured activation energies of guests in films of TiN (205% of their size, with all of ours too high). Such measurements disagree widely, and a film may have open gaps between its grains."], "members": [{"member": "(110) twin boundary"}, {"member": "Σ5 (210) twin boundary"}, {"member": "Σ3 (112) twin boundary"}, {"member": "Σ3 (111) twin boundary"}]}, {"quantity": "activation energy of that mover's dilute flux in the easiest direction less the perfect crystal's, in eV (with the segregation energy counted)", "methods_and_checks": ["Each migration barrier counts from the lowest state in its own cell, so a boundary that binds the mover can have a higher one than the crystal and still carry more. A migration barrier leaves out the cost of forming the defect. Antisites weren't sought beside a guest, while one of the host's own defects stands for any small group that was found with that atom less or more. Too few measurements could be compared to pass or fail our migration barriers in conducting compounds. The mean error of r²SCAN was 1.56 eV for 3 loosely measured activation energies of guests in films of TiN (205% of their size, with all of ours too high). Such measurements disagree widely, and a film may have open gaps between its grains. The perfect crystal's energy, from which a segregation energy counts, is corrected to a cell of 432 sites, by r²SCAN's change there, in every method. "], "members": [{"member": "(110) twin boundary"}, {"member": "Σ5 (210) twin boundary"}, {"member": "Σ3 (112) twin boundary"}, {"member": "Σ3 (111) twin boundary"}]}]}